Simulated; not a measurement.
{"series": "Adsorption of SiCl4 on monoclinic HfO₂(-111), beyond DFT", "what_changes": "how the surface is ended", "about": "These values are gathered from the members' own records, and the series may have further members that aren't given here. A pair of members is compared in the methods that have both. The methods disagree on it if two put it in opposite orders, each by more than any stated margin, and it's otherwise too close to tell if one is within that margin. Signs are counted likewise. A percentage is null where the mean size is within the margin. Agreement between methods doesn't show that they're right.", "quantities": [{"quantity": "adsorption energy, in eV", "methods_and_checks": ["Plane-wave PAW DFT, with one adsorbate in a periodic slab's cell. A learned potential proposed the poses, r²SCAN+rVV10 relaxed the best, and the other functionals took its lowest structure, which they relaxed again on metals and left as it was elsewhere, so another form may be lower in them. Each value is for the lowest structure found in which the adsorbate stays whole, counted from the clean slab and the free adsorbate, and is negative for binding. A member that reacted in every start, or in effect in its lowest structure, is missing. Reactions weren't searched for and no barrier was calculated, so a member with no remark on a lower product may be only metastable too. Members can also differ in their cell, as each one's coverage shows, and unlike surfaces in their slab's thickness and in how fully they're ended. The methods beyond DFT are single points on r²SCAN+rVV10's structures. The RPA takes the whole slab and PBEsol's orbitals, and rSE adds renormalised single excitations. A CCSD(T)-corrected value is RPA+rSE's on the slab, or failing that r²SCAN+rVV10's, plus CCSD(T)'s difference from it on a capped cluster."], "members": [{"member": "bare monoclinic HfO₂(-111)", "note": "0.8 per nm²; Cl bonded to the surface's Hf at 2.66 Å; the search also met a lower product of a reaction, at -2.96 eV in r²SCAN+rVV10; in r²SCAN+rVV10 its class is unchecked against measurements; in RPA+rSE its class is unchecked against measurements", "RPA+rSE": -1.74, "RPA": -1.52, "r²SCAN+rVV10": -1.8, "rev-vdW-DF2": -1.46, "RPBE-D3": -1.17, "HSE06-D3": -2.06, "ωB97M-V": -1.92}, {"member": "chlorinated monoclinic HfO₂(-111), with 2.3 terminal Cl and 6.9 bridging Cl per nm²", "note": "0.8 per nm²; no bond to the surface; in r²SCAN+rVV10 its class is unchecked against measurements; in RPA+rSE its class is unchecked against measurements", "RPA+rSE": -0.35, "RPA": -0.3, "r²SCAN+rVV10": -0.36, "rev-vdW-DF2": -0.33, "RPBE-D3": -0.35, "HSE06-D3": -0.52, "ωB97M-V": -0.43}, {"member": "fluorinated monoclinic HfO₂(-111), with 18.3 F per nm²", "note": "0.8 per nm²; no bond to the surface; counted from a metastable form of the clean slab; in r²SCAN+rVV10 its class is unchecked against measurements; in RPA+rSE its class is unchecked against measurements", "RPA+rSE": -0.42, "RPA": -0.34, "r²SCAN+rVV10": -0.46, "rev-vdW-DF2": -0.35, "RPBE-D3": -0.37, "HSE06-D3": -0.58, "ωB97M-V": -0.5}, {"member": "hydroxylated monoclinic HfO₂(-111), with 2.3 terminal OH and 2.3 bridging OH per nm²", "note": "0.8 per nm²; Cl bonded to the surface's Hf at 2.58 Å, hydrogen-bonded; the search also met a lower product of a reaction, at -2.70 eV in r²SCAN+rVV10; in r²SCAN+rVV10 its class is unchecked against measurements; its own record has a doubt; in RPA+rSE its class is unchecked against measurements", "RPA+rSE": -1.27, "RPA": -1.12, "r²SCAN+rVV10": -1.46, "rev-vdW-DF2": -1.08, "RPBE-D3": -0.7, "HSE06-D3": -1.72, "ωB97M-V": -1.51}, {"member": "hydroxylated monoclinic HfO₂(-111), with 2.3 terminal OH, 2.3 bridging OH and 2.3 H₂O per nm²", "note": "0.8 per nm²; Cl bonded to the surface's Hf at 2.62 Å, hydrogen-bonded, with 1 O–H bond of the slab opened; the search also met a lower product of a reaction, at -2.53 eV in r²SCAN+rVV10; in r²SCAN+rVV10 its class is unchecked against measurements; in RPA+rSE its class is unchecked against measurements", "RPA+rSE": -1.37, "RPA": -1.04, "r²SCAN+rVV10": -1.47, "rev-vdW-DF2": -1.04, "RPBE-D3": -0.71, "HSE06-D3": -1.62, "ωB97M-V": -1.6}], "agreement": {"margin": 0.05, "all methods": {"on_each_member's_sign": {"agree": 5, "disagree": 0}, "on_each_pair's_order": {"agree": 8, "disagree": 1, "too_close_to_tell": 1}}, "RPA against RPA+rSE": {"on_each_member's_sign": {"agree": 5, "disagree": 0}, "on_each_pair's_order": {"agree": 8, "disagree": 1, "too_close_to_tell": 1}, "mean_difference": 0.166, "mean_absolute_difference_as_percent_of_the_mean_size": 16.1, "mean_absolute_difference_in_changes_between_members_as_percent_of_their_mean_size": 18.8}, "r²SCAN+rVV10 against RPA+rSE": {"on_each_member's_sign": {"agree": 5, "disagree": 0}, "on_each_pair's_order": {"agree": 9, "disagree": 0, "too_close_to_tell": 1}, "mean_difference": -0.08, "mean_absolute_difference_as_percent_of_the_mean_size": 7.8, "mean_absolute_difference_in_changes_between_members_as_percent_of_their_mean_size": 11.3}, "rev-vdW-DF2 against RPA+rSE": {"on_each_member's_sign": {"agree": 5, "disagree": 0}, "on_each_pair's_order": {"agree": 8, "disagree": 0, "too_close_to_tell": 2}, "mean_difference": 0.178, "mean_absolute_difference_as_percent_of_the_mean_size": 17.3, "mean_absolute_difference_in_changes_between_members_as_percent_of_their_mean_size": 22.3}, "RPBE-D3 against RPA+rSE": {"on_each_member's_sign": {"agree": 5, "disagree": 0}, "on_each_pair's_order": {"agree": 8, "disagree": 0, "too_close_to_tell": 2}, "mean_difference": 0.37, "mean_absolute_difference_as_percent_of_the_mean_size": 35.9, "mean_absolute_difference_in_changes_between_members_as_percent_of_their_mean_size": 49.3}, "HSE06-D3 against RPA+rSE": {"on_each_member's_sign": {"agree": 5, "disagree": 0}, "on_each_pair's_order": {"agree": 9, "disagree": 1}, "mean_difference": -0.27, "mean_absolute_difference_as_percent_of_the_mean_size": 26.2, "mean_absolute_difference_in_changes_between_members_as_percent_of_their_mean_size": 19.6}, "ωB97M-V against RPA+rSE": {"on_each_member's_sign": {"agree": 5, "disagree": 0}, "on_each_pair's_order": {"agree": 10, "disagree": 0}, "mean_difference": -0.162, "mean_absolute_difference_as_percent_of_the_mean_size": 15.7, "mean_absolute_difference_in_changes_between_members_as_percent_of_their_mean_size": 12.6}}}]}